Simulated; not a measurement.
{"material": "I4/mmm TiAl₃(001) on F-43m ZnTe(100)", "family": "metals on semiconductors and insulators", "design": {"substrate": "ZnTe", "film": "TiAl3", "fit": 1}, "method": "One abrupt interface between two stoichiometric slabs in vacuum, at 0 K, with the film strained to the substrate. Indices are on the axes of each space group's standard setting. Each crystal was relaxed beforehand in r²SCAN+rVV10 in VASP. The learned potential PET-MAD ranked its faces and endings, and with D3 chose the arrangement, and but for magnetic metals and some other magnets set the film's thinning and inner displacements and each slab's far face, which DFT holds as they are. r²SCAN+rVV10 in our DFT code (PAW, 480 eV, dipole correction) relaxed up to 6 Å on each side of the interface, and the same atoms of each slab alone, for up to three pairs of endings. The values are those of the pair with the highest work of separation less the cost of its two cuts, which is the potential's less what the bare slabs gain in DFT. Band edges are those of the unstrained bulk crystals in HSE06, plus any spin–orbit shift from r²SCAN in VASP, lined up by the atoms' potentials in each slab's middle, and followed to the interface along any field there.", "check_against_measurements": {"summary": "The barriers were compared with published measurements on 249 pairs, whatever face was measured and with a pair's two barriers related by its measured gap, and were 0.45 eV off for electrons and 0.53 for holes (root mean square), with the largest misses on wide gaps. Their differences between two substrates under one metal beat predicting none, though for electrons only narrowly without the gaps of over 5 eV, but those between two metals on one substrate didn't: they were 0.44 eV off against 0.38, though 70% of those measured at 0.2 eV or more had the right sign. The works were compared with those of 62 pairs, mostly from liquid drops on ceramics or glass and then raised by 28% (the median by which the solid metals' calculated surface energies exceed their liquids' measured surface tensions), and were 0.76 J/m² too high on average, most of all on nitrides, SiC and diamond, and their differences were worse than predicting none (1.04 against 0.54 J/m²). The dipole is unchecked. Where two metals' barriers were calculated to differ by 0.65 eV or more, the measured difference was typically a third of that, so a ranking of metals is the calculation's, and may not hold in real contacts. The 25 electron barriers that were calculated at 0.6 eV or less, with 1.5 eV or more for holes, were 0.5 eV too low on average. About a fifth of the library was added after this comparison: most of its magnets, ordered alloys and semimetals, every crystal of over 24 atoms, and those with Pr, Nd or a noble gas. Eleven electron barriers with those metals, seven of them Cr's, were then 0.77 eV off, or 0.43 without Cr on BN, which was 2.2 eV too low. Three more were stopped unfinished.", "properties": {"electron barrier": {"bar": "missed, with an error in a change of substrate of 0.63 eV, against a bar of 0.40 and 1.31 for predicting no change", "least_change_taken_as_resolved": "0.65 eV"}, "hole barrier": {"bar": "missed, with an error in a change of substrate of 0.80 eV, against a bar of 0.40 and 1.71 for predicting no change", "least_change_taken_as_resolved": "0.8 eV"}}, "failed": {"a barrier's change between two metals on one substrate": "an error of 0.44 eV, against a bar of 0.40 and 0.38 for predicting no change", "work of separation": "an error in a change of 1.04 J/m², against a bar of 0.45 and 0.54 for predicting no change"}}, "known_limit": "Against measurements of liquid metals on crystals with a gap, this method's works of separation did worse than predicting no change. They are those of ideal, clean faces, and can be many times the measured ones, above all on diamond, SiC and nitrides. Our DFT code often warns that a k-mesh, which is shifted off Γ, lacks the crystal's symmetry. For 107 bulk crystals with that warning, the HSE06 gaps were within 0.1 eV of VASP's. Its effect on the slabs is untested.", "warnings": ["Nothing tests how far the two crystals would react in time, or whether this interface could be grown. Other faces, endings or oxygen contents can give very different values."], "caution": "Some of these results are doubtful; see the notes after them.", "substrate": {"formula": "ZnTe", "space_group": "F-43m", "lattice_lengths_A": [6.085, 6.085, 6.085], "face": "(100)", "cells_in_the_ending": 2, "outer_planes_before_relaxing": "Te, Zn₂ at 1.5 Å", "on_the_relaxed_bare_face": "each element's outermost atom lies at a depth of 0.0 Å for Te and 1.9 Å for Zn", "hse06_gap_eV": 2.03, "r2scan_rvv10_gap_without_spin_orbit_coupling_eV": 1.83, "spin_orbit_coupling_included": true, "bare_ionisation_energy_eV": 6.17, "bare_electron_affinity_eV": 4.14}, "film": {"formula": "TiAl3", "space_group": "I4/mmm", "lattice_lengths_A": [3.816, 3.816, 8.548], "face": "(001)", "cells_in_the_ending": 1, "outer_planes_before_relaxing": "TiAl, Al₂ at 2.1 Å", "on_the_relaxed_bare_face": "each element's outermost atom lies at a depth of 0.0 Å for Al and 0.1 Å for Ti", "note": "The lattice lengths are the unstrained crystal's, and the bare levels the strained film's.", "bare_work_function_eV": 4.33}, "fit": "5 cells of TiAl₃(001) on 4 of ZnTe(100), with [2-10] along [01-1], in 74.1 Å² and 108 atoms; the film is strained by +0.9% and +0.9% in the plane and −0.3% along its normal", "values": {"electron_barrier_eV": 1.62, "hole_barrier_eV": 0.42, "work_of_separation_J_per_m2": 1.68, "shortest_distance_across_A": 2.66, "interface_dipole_eV": -1.43}, "standard_errors": {}, "definitions": {"electron_barrier_eV": "The substrate's conduction edge less the Fermi level.", "hole_barrier_eV": "The Fermi level less the substrate's valence edge.", "work_of_separation_J_per_m2": "The energy to part the interface into two relaxed slabs, with the film still strained.", "shortest_distance_across_A": "The shortest distance between an atom of the substrate and one of the film.", "interface_dipole_eV": "How far joining raises the film's levels against the substrate's, from where a common vacuum level puts them."}, "search": ["the learned potential PET-MAD, with D3's dispersion, relaxed 32 placings of 4 pairs of endings, and has a work of separation of 1.53 J/m² for this one", "ZnTe(100) is made neutral by a partly filled outer plane, and ends, before relaxing and in 2 cells of its face, in Te, Zn₂ at 1.5 Å", "TiAl₃ ends, before relaxing and in one cell of its face, in TiAl, Al₂ at 2.1 Å"], "other_endings": ["in the same DFT with ZnTe ending in Zn, Te₂ at 1.5 Å, which ranks 0.08 J/m² behind: electron barrier 0.97 eV, hole barrier 1.07 eV, dipole +0.23 eV and work of separation 1.37 J/m², with a bare ionisation energy of 5.16 eV for ZnTe and Ti–Zn nearest across (its joined cell's furthest atom, of Zn, moved 0.66 Å; less sure, for a rearranged bare slab)", "in the same DFT with ZnTe ending in Zn, Te₂ at 1.5 Å and TiAl₃ ending in Al₂, TiAl at 2.1 Å, which ranks 0.69 J/m² behind: electron barrier 1.11 eV, hole barrier 0.93 eV, dipole +0.03 eV and work of separation 0.79 J/m², with a bare ionisation energy of 5.16 eV for ZnTe, a bare work function of 4.26 eV for TiAl₃ and Al–Zn nearest across (its joined cell's furthest atom, of Zn, moved 0.75 Å; less sure, for a rearranged bare slab)"], "bonding": "shortest distance across 2.66 Å (Ti–Zn, the film's atom first); contacts within 1.17 times their covalent radii and 0.7 Å of both atoms' shortest: Ti–Zn 5.4 per nm² at 2.66–2.81 Å, Al–Zn 2.7 per nm² at 2.67 Å, Ti–Te 5.4 per nm² at 2.73–2.75 Å, Al–Te 5.4 per nm² at 2.82–2.85 Å", "structure": {"cell_A": [[0.0, 8.606, 0.0], [-8.606, 0.0, 0.0], [0.0, 0.0, 43.2]], "symbols": "Te Zn Zn Te Te Zn Zn Te Te Zn Zn Te Te Zn Zn Te Te Zn Zn Te Te Zn Zn Te Te Zn Zn Te Te Zn Zn Te Te Zn Zn Te Te Zn Zn Te Te Zn Zn Te Te Zn Zn Te Al Al Ti Al Al Al Ti Al Al Al Ti Al Al Al Ti Al Al Al Ti Al Al Al Ti Al Al Al Ti Al Al Al Ti Al Al Al Ti Al Al Al Ti Al Al Al Ti Al Al Al Ti Al Al Al Ti Al Al Al Ti Al Al Al Ti Al", "substrate_atoms": 48, "positions_from_the_learned_potential_A": [[-8.6, 6.44, 6.62], [-1.57, 6.46, 8.55], [-2.73, 2.16, 8.56], [-2.15, 4.31, 9.95], [-6.45, 4.31, 9.94], [-4.3, 4.32, 11.48], [-8.6, 4.28, 11.48], [0.0, 6.45, 13.0], [0.0, 2.15, 13.0], [-2.15, 6.45, 14.52], [-2.15, 2.15, 14.52], [-2.15, 4.3, 16.04], [-6.45, 4.3, 16.04], [-4.3, 4.3, 17.56], [0.0, 4.3, 17.56], [0.0, 6.45, 19.08], [0.0, 2.15, 19.08], [-2.19, 6.33, 20.61], [-2.12, 2.18, 20.6], [-2.18, 4.24, 22.21], [-6.5, 4.34, 22.03], [-0.1, 7.77, 23.77], [-8.41, 5.15, 23.82], [-0.01, 2.16, 24.08], [-4.3, 2.14, 6.62], [-5.87, 2.16, 8.55], [-7.03, 6.46, 8.56], [-6.46, 0.01, 9.95], [-2.15, 0.0, 9.94], [-0.0, 0.02, 11.48], [-4.3, 8.58, 11.48], [-4.3, 2.15, 13.0], [-4.3, 6.45, 13.0], [-6.45, 2.15, 14.52], [-6.45, 6.45, 14.52], [-6.45, 0.0, 16.04], [-2.15, 0.0, 16.04], [0.0, 0.0, 17.56], [-4.3, 0.0, 17.56], [-4.3, 2.15, 19.08], [-4.3, 6.45, 19.08], [-6.49, 2.12, 20.59], [-6.41, 6.57, 20.61], [-6.41, 0.07, 22.21], [-2.08, 8.56, 22.04], [-4.53, 3.68, 23.7], [-4.03, 0.63, 23.72], [-4.31, 6.46, 24.09], [-7.76, 4.75, 36.58], [-0.02, 2.16, 36.58], [-6.9, 3.02, 34.55], [-0.88, 3.88, 34.49], [-0.02, 2.17, 32.41], [-7.76, 4.75, 32.41], [-0.88, 3.88, 30.3], [-6.9, 3.02, 30.29], [-7.78, 4.74, 28.21], [-0.01, 2.17, 28.17], [-3.49, 4.76, 26.08], [-0.91, 3.94, 26.14], [-4.32, 6.47, 36.58], [-5.18, 3.89, 36.58], [-3.46, 4.74, 34.55], [-6.04, 5.61, 34.49], [-5.18, 3.89, 32.41], [-4.32, 6.47, 32.41], [-6.04, 5.61, 30.31], [-3.46, 4.74, 30.3], [-4.32, 6.47, 28.2], [-5.18, 3.88, 28.17], [-0.01, 6.47, 26.13], [-6.1, 5.63, 26.18], [-6.04, 1.31, 36.58], [-6.9, 7.33, 36.58], [-5.18, 8.19, 34.55], [-7.76, 0.44, 34.49], [-6.9, 7.33, 32.41], [-6.04, 1.3, 32.41], [-7.75, 0.45, 30.3], [-5.18, 8.19, 30.3], [-6.02, 1.32, 28.15], [-6.89, 7.33, 28.21], [-1.72, 1.27, 26.03], [-7.72, 0.39, 26.14], [-2.6, 3.03, 36.58], [-3.46, 0.44, 36.58], [-1.74, 1.3, 34.55], [-4.32, 2.16, 34.49], [-3.46, 0.44, 32.41], [-2.59, 3.02, 32.41], [-4.32, 2.16, 30.29], [-1.74, 1.31, 30.29], [-2.62, 3.01, 28.15], [-3.46, 0.45, 28.17], [-6.91, 3.07, 26.02], [-4.31, 2.17, 25.9], [-0.88, 8.19, 36.58], [-1.74, 5.61, 36.58], [-0.01, 6.46, 34.55], [-2.6, 7.33, 34.49], [-1.74, 5.61, 32.41], [-0.87, 8.19, 32.41], [-2.6, 7.33, 30.31], [-0.01, 6.47, 30.32], [-0.85, 8.2, 28.21], [-1.74, 5.61, 28.22], [-5.14, 8.18, 26.07], [-2.54, 7.31, 26.18]], "relaxed_positions_A": [[-8.6, 6.44, 6.62], [-1.57, 6.46, 8.55], [-2.73, 2.16, 8.56], [-2.15, 4.31, 9.95], [-6.45, 4.31, 9.94], [-4.3, 4.32, 11.48], [-8.6, 4.28, 11.48], [0.0, 6.45, 13.0], [0.0, 2.15, 13.0], [-2.15, 6.45, 14.52], [-2.15, 2.15, 14.52], [-2.15, 4.3, 16.04], [-6.45, 4.3, 16.04], [-4.3, 4.3, 17.56], [0.0, 4.3, 17.56], [0.0, 6.45, 19.08], [0.0, 2.15, 19.08], [-2.2, 6.35, 20.61], [-2.12, 2.19, 20.6], [-2.15, 4.25, 22.21], [-6.49, 4.34, 22.04], [-0.18, 7.77, 23.82], [-8.39, 5.15, 23.84], [-0.01, 2.16, 24.1], [-4.3, 2.14, 6.62], [-5.87, 2.16, 8.55], [-7.03, 6.46, 8.56], [-6.46, 0.01, 9.95], [-2.15, 0.0, 9.94], [-0.0, 0.02, 11.48], [-4.3, 8.58, 11.48], [-4.3, 2.15, 13.0], [-4.3, 6.45, 13.0], [-6.45, 2.15, 14.52], [-6.45, 6.45, 14.52], [-6.45, 0.0, 16.04], [-2.15, 0.0, 16.04], [0.0, 0.0, 17.56], [-4.3, 0.0, 17.56], [-4.3, 2.15, 19.08], [-4.3, 6.45, 19.08], [-6.49, 2.12, 20.6], [-6.41, 6.56, 20.61], [-6.44, 0.06, 22.21], [-2.11, 8.57, 22.04], [-4.5, 3.66, 23.7], [-4.06, 0.65, 23.71], [-4.31, 6.46, 24.12], [-7.76, 4.75, 36.6], [-0.02, 2.16, 36.6], [-6.9, 3.02, 34.57], [-0.88, 3.88, 34.51], [-0.02, 2.16, 32.43], [-7.76, 4.74, 32.43], [-0.87, 3.88, 30.33], [-6.89, 3.02, 30.3], [-7.77, 4.74, 28.23], [-0.01, 2.16, 28.19], [-3.45, 4.73, 26.07], [-0.89, 3.91, 26.16], [-4.32, 6.47, 36.6], [-5.18, 3.89, 36.6], [-3.46, 4.74, 34.57], [-6.04, 5.61, 34.51], [-5.18, 3.89, 32.43], [-4.32, 6.47, 32.43], [-6.04, 5.6, 30.32], [-3.46, 4.74, 30.3], [-4.32, 6.47, 28.21], [-5.18, 3.87, 28.18], [-0.01, 6.46, 26.14], [-6.07, 5.62, 26.16], [-6.04, 1.31, 36.6], [-6.9, 7.33, 36.6], [-5.18, 8.19, 34.57], [-7.76, 0.44, 34.51], [-6.9, 7.33, 32.43], [-6.04, 1.3, 32.43], [-7.76, 0.45, 30.33], [-5.18, 8.19, 30.3], [-6.02, 1.31, 28.18], [-6.89, 7.33, 28.23], [-1.73, 1.26, 26.02], [-7.75, 0.41, 26.16], [-2.6, 3.03, 36.6], [-3.46, 0.44, 36.6], [-1.74, 1.3, 34.57], [-4.32, 2.16, 34.51], [-3.46, 0.44, 32.43], [-2.59, 3.02, 32.43], [-4.32, 2.16, 30.31], [-1.74, 1.31, 30.3], [-2.62, 3.01, 28.18], [-3.46, 0.46, 28.18], [-6.9, 3.06, 26.02], [-4.32, 2.16, 25.9], [-0.88, 8.19, 36.6], [-1.74, 5.61, 36.6], [-0.01, 6.46, 34.57], [-2.6, 7.33, 34.51], [-1.74, 5.61, 32.43], [-0.87, 8.19, 32.43], [-2.6, 7.33, 30.32], [-0.01, 6.47, 30.33], [-0.86, 8.19, 28.22], [-1.75, 5.6, 28.23], [-5.18, 8.2, 26.06], [-2.57, 7.31, 26.16]], "largest_force_eV_per_A": 0.018}, "notes_on_the_results": {"warnings": ["ZnTe's bare levels, and so the dipole, are those of its partly filled plane, and may be far from a real surface's. So may the line-up, where the crystals hardly bond."]}, "run_times": ["structure search with the learned potential PET-MAD and D3 (108 atoms): 198 s on 16 vCPUs (AMD EPYC).", "r²SCAN+rVV10 potentials and edges of a bulk crystal in our DFT code (2 atoms): 4 s on 16 vCPUs (AMD EPYC).", "HSE06 band edges of a bulk crystal in our DFT code (2 atoms): 26 s on 16 vCPUs (Intel Xeon).", "r²SCAN+rVV10 relaxation of a slab in our DFT code, 7 runs (48 to 108 atoms): 27 to 186 s each on 16 vCPUs (AMD EPYC).", "r²SCAN+rVV10 single point of a slab in our DFT code, 7 runs (48 to 108 atoms): 28 to 167 s each on 16 vCPUs (AMD EPYC, Intel Xeon)."]}